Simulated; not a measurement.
{"property": "how strain changes a point defect's energies", "host": "zinc-blende GaAs", "formula": "GaAs", "defect": "an interstitial Cu", "symbol": "Cu_i", "method": "Plane-wave PAW DFT, in a supercell of 256 sites with one k-point away from Γ, Gaussian smearing of 0.01 eV and no symmetry, at 0 K and without vibrations, dispersion or spin–orbit coupling. Each charge starts from its own lowest site, structure and spin, which a search of many sites, rebonded shapes and random moves had found in r²SCAN and HSE06, without strain. HSE06 relaxed the atoms to 0.005 eV/Å without strain, and to 0.01 at each strain of the series. DD-r²SCAN and r²SCAN each moved the atoms again, without strain. Each method has its own lattice and elastic constants, and its cutoff's middle is 390 eV in HSE06, 450 eV in DD-r²SCAN and 450 eV in r²SCAN. DD-r²SCAN is a dielectric-dependent global hybrid on r²SCAN, whose 8.6% of exact exchange is the inverse of r²SCAN's optical permittivity. G₀W₀ gives only the slope of the host's gap, on r²SCAN's orbitals and lattice and among 6×6×6 k-points, and warned that its gap or screening isn't converged. Each relaxed cell was searched for lower electronic states. A strained one starts from the unstrained structure and magnetic order, so another form may come lower under strain. Dipoles come from the stress less the perfect supercell's, averaged over the defect's own symmetry. Charged formation energies have Kumagai and Oba's correction, with r²SCAN's static permittivity and its slope in the strain. Their dipoles take the band edge's own slope, in place of the program's estimated offset.", "known_error": "Against measurements, and as a share of their mean size, HSE06 missed the volumes of 12 dopants in Si, Ge, GaAs and diamond by 20% on average, the pressure shifts of 16 levels in Si, Ge, GaAs and InP by 19%, and the traceless dipoles of 6 defects in Si and diamond by 26%, with every clear sign right. Most of those levels' shifts are largely the band's own. No other host was checked, and so no oxide or nitride.", "definitions": "Strain and stress are positive in tension. The conventional cell's a lies along x and its b in the plane of x and y, and tensors are listed as xx, yy, zz, yz, xz and xy. The elastic dipole is minus the formation energy's slope in the strain, with the atoms' chemical potentials fixed. The relaxation volume is that energy's slope in the pressure, where 1 Å³ is 6.24 meV/GPa. It's the crystal's change of volume at a fixed number of sites. An atom's listed neighbours are only its nearest, and may leave out bonds that are over about a tenth longer. A charged defect's values depend on where its electrons go, and have the Fermi level tied to the valence band's top unless they name the conduction band. Where a strain splits either edge, dipoles and slopes take its mean, while the series takes the highest valence state and the lowest conduction one. Under biaxial strain the crystal is a film on the named plane with a free face, and under uniaxial stress a bar along the named direction with free sides, both by linear elasticity.", "notes": [], "host_crystal": {"space_group": "F-43m", "a_b_c_Å": {"HSE06": [5.684, 5.684, 5.684], "DD-r²SCAN": [5.658, 5.658, 5.658], "r²SCAN": [5.668, 5.668, 5.668]}, "volume_per_atom_Å3": {"HSE06": 22.95, "DD-r²SCAN": 22.64, "r²SCAN": 22.76}, "bulk_modulus_GPa": {"HSE06": 72, "DD-r²SCAN": 75, "r²SCAN": 72}, "elastic_constants_in_HSE06_GPa": {"C11": 117, "C12": 50, "C44": 60}, "band_gap_eV": {"HSE06": 1.28, "DD-r²SCAN": 1.4, "r²SCAN": 0.96}, "gap_under_pressure_meV_per_GPa": {"HSE06": 117.0, "DD-r²SCAN": 113.9, "r²SCAN": 110.7, "G₀W₀": 123.9}, "dipole_to_add_per_unit_charge_for_the_conduction_band_in_HSE06_eV": [8.4, 8.4, 8.4, 0.0, 0.0, 0.0]}, "states": [{"charge": 1, "net_spin_μB": 0, "structure_in_HSE06": {"point_group_within_0.04_Å": "-43m", "in_words": "One Cu lies between the sites, with 4 As at 2.51 Å and 6 Ga at 2.89 Å.", "nearest_atoms_Å": ["Cu 0.00 0.00 0.00", "As 1.45 -1.45 -1.45", "As -1.45 1.45 -1.45", "As -1.45 -1.45 1.45", "As 1.45 1.45 1.45", "Ga 0.00 -2.89 0.00", "Ga 2.89 0.00 0.00", "Ga 0.00 2.89 0.00", "Ga -2.89 0.00 0.00", "Ga 0.00 0.00 2.89", "Ga 0.00 0.00 -2.89"]}, "Bader_charges_and_volumes_in_HSE06": "Cu +0.27 e and 13.6 Å³; the perfect host's As -0.82 e and 29.4 Å³; the perfect host's Ga +0.82 e and 16.5 Å³", "elastic_dipole_eV": {"HSE06": [4.5, 4.5, 4.5, 0.0, 0.0, 0.0], "DD-r²SCAN": [4.5, 4.5, 4.5, 0.0, 0.0, 0.0], "r²SCAN": [4.4, 4.4, 4.4, 0.0, 0.0, 0.0]}, "relaxation_volume_Å3": {"HSE06": 10.0, "DD-r²SCAN": 9.5, "r²SCAN": 9.8}, "relaxation_volume_with_the_Fermi_level_at_the_conduction_band_Å3": {"HSE06": 28.7, "DD-r²SCAN": 27.8, "r²SCAN": 27.5}, "slopes_of_the_formation_energy": {"meV_per_%_of_biaxial_strain": {"(0 0 1)": {"HSE06": -52, "DD-r²SCAN": -51, "r²SCAN": -51}}, "meV_per_%_of_strain_under_uniaxial_stress": {"[1 1 0]": {"HSE06": -25, "DD-r²SCAN": -25, "r²SCAN": -25}}}}], "agreement_of_the_methods": "Each of the defect's volumes and slopes has 3 methods. Of the 4 that aren't close to zero, they agree on every sign, and their range is a median 3% of the largest size.", "series_in_HSE06": {"hydrostatic_pressure": {"volume_change_%": [-1.5, 0.0, 1.5], "pressure_GPa": [1.12, 0.0, -1.04], "band_gap_eV": [1.413, 1.285, 1.158], "charge_+1": {"change_in_formation_energy_meV": [68, 0, -64], "the_same_at_the_conduction_band_meV": [197, 0, -191], "mean_distance_from_Cu_to_its_4_nearest_As_Å": [2.506, 2.514, 2.523]}}, "biaxial_strain_on_(0 0 1)": {"strain_%": [-2.0, -1.0, 0.0, 1.0, 2.0], "stress_GPa": [-2.67, -1.29, 0.0, 1.2, 2.32], "volume_change_per_unit_strain": 1.15, "band_gap_eV": [1.392, 1.342, 1.285, 1.114, 0.947], "rise_of_the_valence_top_beyond_its_mean_slope_meV": [82, 39, 0, 72, 141], "what_spin–orbit_coupling_would_add_to_that_rise_meV": [1, 1, 0, -29, -48], "charge_+1": {"change_in_formation_energy_meV": [185, 90, 0, 21, 38], "the_same_at_the_conduction_band_meV": [293, 147, 0, -150, -300], "mean_distance_from_Cu_to_its_4_nearest_As_Å": [2.501, 2.507, 2.514, 2.521, 2.528]}}, "uniaxial_stress_along_[1 1 0]": {"strain_%": [-1.0, 0.0, 1.0], "stress_GPa": [-1.25, 0.0, 1.19], "volume_change_per_unit_strain": 0.56, "band_gap_eV": [1.27, 1.285, 1.2], "rise_of_the_valence_top_beyond_its_mean_slope_meV": [59, 0, 34], "what_spin–orbit_coupling_would_add_to_that_rise_meV": [-24, 0, -7], "charge_+1": {"change_in_formation_energy_meV": [84, 0, 9], "the_same_at_the_conduction_band_meV": [69, 0, -76], "mean_distance_from_Cu_to_its_4_nearest_As_Å": [2.511, 2.514, 2.517]}}}, "run_times": ["HSE06 relaxation and search for lower states of the perfect supercell, in the DFT code (256 atoms): 90 s on one H200.", "HSE06 relaxation and search for lower states, in the DFT code (257 atoms): 98 s on one H200.", "HSE06 relaxations and searches for lower states under strain of the perfect supercell, in the DFT code, 3 runs (256 atoms): 169 to 311 s each on one H200.", "HSE06 relaxations and searches for lower states under strain, in the DFT code (257 atoms): 699 s on one H200.", "DD-r²SCAN relaxation and search for lower states of the perfect supercell, in the DFT code (256 atoms): 122 s on one H200.", "DD-r²SCAN relaxation and search for lower states, in the DFT code (257 atoms): 129 s on one H200.", "r²SCAN relaxation and search for lower states of the perfect supercell, in the DFT code (256 atoms): 281 s on 32 vCPUs (AMD EPYC).", "r²SCAN relaxation and search for lower states, in the DFT code (257 atoms): 419 s on 32 vCPUs (AMD EPYC)."]}